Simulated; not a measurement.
{"reaction": "W(CO)5 + H2S → WH(SH)(CO)5", "what": "Oxidative addition in the gas: the metal inserts into the S–H bond of H2S.", "about": "One reaction of two uncharged molecules in the gas. The first is a precursor for atomic layer or chemical vapour deposition, a fragment of one or the product of its earlier exchanges, and the other a co-reactant, etchant, by-product or radical that it may meet. Such reactions run where doses overlap, and are only analogues of those on a surface. The reaction was listed by rule, so the same pair may react faster in another way, and its molecules may never have been made. Each is taken as a monomer, though some, such as BH3 and many of Al's, dimerise. Formulas show which atoms are joined, and no multiple bonds.", "method": {"program": "PySCF 2.15.1, in Gaussian basis sets with density fitting. Elements beyond Kr have scalar-relativistic core potentials, and lighter ones no relativity.", "search": "The learned potential OrbMol-v2 searched each molecule's shapes, conformers and spins. It sought the path from random guesses with the bonds half made, and by drawing the free molecules together, and followed each saddle down on both sides. Isomers of one complex are taken to interconvert freely.", "structures": "The lowest few forms of each molecule and the lowest path's saddles were relaxed in ωB97X-D3(BJ), in def2-TZVP with def2-SVP on C and H. So were that path's intermediates, and the reactants' complex and the deepest one where the potential binds them by over 34 kJ/mol, in one whole spin. That functional also gave the harmonic vibrations (by finite differences), the dipoles, the Mayer bond orders and the Hirshfeld charges, whose free atoms are spherical, spin-restricted Hartree–Fock ones.", "energies": "Single points on those structures in def2-TZVPD, with no counterpoise correction. ωB97M-V is the main method, and each molecule has the spin that is lowest in it. Open shells are unrestricted, and so is a singlet saddle, pair's complex or molecule with a partly filled d shell, where ωB97X-D3(BJ) finds that lower. Those states were tested for stability only in that functional, from which the others start. The d⁰ molecules of Cr, Ru and Os were tested too, unless a doubt says otherwise, but are taken as open shells only where all four functionals prefer that by 8 kJ/mol or more, since exact exchange favours it. Other singlet molecules are restricted and untested. r²SCAN has no exact exchange, and usually puts barriers too low. Spin–orbit coupling is left out, but for the levels of free O, OH and halogen atoms, which are from separate first-order PBE0 runs in our DFT code.", "CCSD(T)": "On restricted Hartree–Fock orbitals with a frozen core, in def2-TZVPP, plus MP2's change on going to def2-QZVPP. It isn't extrapolated to a complete basis. Transition metals' outer s and p shells, and the d shells of Ga to Br and In to I, are correlated in these valence bases with no counterpoise correction, which overbinds their saddles and complexes (by up to 26 kJ/mol, or 39%, in a few tests in MP2).", "thermal_terms": "Ideal gases at 1 bar, of rigid rotors with unscaled harmonic vibrations, each in one conformer. The entropy of modes under about 100 cm⁻¹ is damped by Grimme's formula. All the methods share these terms.", "rates": "Transition-state theory from the free reactants over each saddle, with Eckart's tunnelling. That is in series with their meeting, as hard spheres 5 Å across, and with the products' parting, by detailed balance with such a meeting (or for a single product, with its falling apart at kT/h). They're forward rates, in the limit of high pressure, with any complex in a steady state. An error of 10 kJ/mol changes one eightfold at 300 °C. The shared entropies' error can be tenfold too, and isn't in the spread."}, "known_errors": ["Against measurements on small molecules, ωB97M-V missed three of our five marks. Its reaction enthalpies are off by 7 kJ/mol on average (8%) in 27 cases with no transition metal, which passed, and by 20 (24%) in 14 with one, which missed. Its 16 rates of abstraction are off threefold on average, which passed. Its 12 other rates are off twentyfold, and their changes between like cases by 106%, which missed. The worst are its only two of transition metals: Ti(NMe2)4 with NH3 is ten million times too slow, for no known reason, and Fe(CO)4 with H2, which changes spin, 20,000 times too fast. Its 20 activation energies are off by 7 kJ/mol (42%), which missed. In that order CCSD(T), which lacks that Ti case, is off by 6%, 16%, elevenfold, eightfold and 21%. Four more cases have no calculated rate. Nearly all the rates are of silanes and germanes, and none is of Mo, W, Ru, Rh or Ir, nor of an exchange between centres, a silylation, an addition to an oxo or a transfer of O.", "In 47 random cases with a rate, most of them small, a separate search from other random starts gave one over ten times higher in 1 (2%), by 300,000 times, and over ten times lower in 2.", "DFT refines only the potential's lowest saddle for a stage, unless that fails. "], "molecules": {"W(CO)5": {"spin": "singlet", "charges_e": ["W +0.13"], "dipole_D": 3.02, "symmetry_number": 4}, "H2S": {"spin": "singlet", "reacting_bonds": ["S–H 1.34 Å, order 0.99"], "charges_e": ["S -0.13"], "dipole_D": 1.16, "symmetry_number": 2}, "WH(SH)(CO)5": {"spin": "singlet", "reacting_bonds": ["W–S 2.49 Å, order 0.91", "W–H 1.73 Å, order 0.68"], "charges_e": ["W +0.06"], "dipole_D": 1.8, "symmetry_number": 1}}, "the_parted_bond_in_the_product": "S–H 4.03 Å, order 0.04", "reaction_enthalpy_at_298_K_kJ_mol": {"ωB97M-V": -91.8, "PW6B95-D3(BJ)": -67.2, "PBE0-D3(BJ)": -70.8, "r²SCAN-D4": -61.9, "CCSD(T)": -84.1, "range": "29.9 kJ/mol, 40% of their mean size", "signs": "agree"}, "of_which_zero_point_kJ_mol": 5.1, "reaction_entropy_at_298_K_J_mol_K": -139.0, "ωB97M-V_reaction_free_energy_at_1_bar_kJ_mol": {"100 °C": -39.7, "200 °C": -25.7, "300 °C": -12.0, "400 °C": 1.5}, "paths": [{"whole_spin": "singlet", "tries": 192, "path": "The lowest found. A lower one may exist.", "stages": [{"saddle_between": "the reactants' complex and the product, by descents in DFT", "imaginary_mode_cm-1": "785i", "enthalpy_over_the_free_reactants_at_298_K_kJ_mol": {"ωB97M-V": -29.2, "PW6B95-D3(BJ)": -20.2, "PBE0-D3(BJ)": -26.6, "r²SCAN-D4": -23.9, "CCSD(T)": -31.3, "range": "11.1 kJ/mol, 42% of their mean size", "signs": "agree"}, "of_which_zero_point_kJ_mol": -0.5, "entropy_at_298_K_J_mol_K": -137.3, "parting": ["S–H 1.90 Å, order 0.24"], "forming": ["W–S 2.56 Å, order 0.75", "W–H 1.75 Å, order 0.55"], "charge_on_the_first_reactants_atoms_e": 0.1, "structure_Å": "W 0.00 0.00 0.00; C 0.68 0.87 1.73; O 1.08 1.36 2.68; C 1.89 0.30 -0.64; O 2.96 0.48 -1.01; C 0.50 -1.90 0.63; O 0.77 -2.96 0.93; C -1.91 -0.19 0.94; O -2.94 -0.30 1.41; C -0.54 1.81 -0.84; O -0.83 2.80 -1.33; S -1.33 -1.05 -1.92; H -0.85 -2.30 -1.93; H 0.46 -0.50 -1.61"}], "lowest_complexes_found": [{"what": "the reactants' complex", "enthalpy_over_the_free_reactants_at_298_K_kJ_mol": {"ωB97M-V": -108.4, "PW6B95-D3(BJ)": -108.4, "PBE0-D3(BJ)": -114.8, "r²SCAN-D4": -108.8, "range": "6.4 kJ/mol, 6% of their mean size", "signs": "agree"}, "entropy_at_298_K_J_mol_K": -132.8, "parting": ["S–H 1.34 Å, order 0.95"], "forming": ["W–S 2.55 Å, order 0.56", "W–H 3.21 Å, order 0.00"], "charge_on_the_first_reactants_atoms_e": -0.24}]}], "rates": {"°C": [100, 200, 300, 400], "log10_rate_constant_cm3_per_molecule_and_s": {"ωB97M-V": [-9.8, -10.3, -10.7, -10.9], "PW6B95-D3(BJ)": [-10.8, -11.2, -11.5, -11.6], "PBE0-D3(BJ)": [-10.0, -10.5, -10.9, -11.1], "r²SCAN-D4": [-10.3, -10.8, -11.1, -11.3], "CCSD(T)": [-9.6, -10.1, -10.5, -10.7], "range": [1.2, 1.1, 1.0, 0.9]}, "ωB97M-V_log10_chance_per_collision": [-0.4, -0.9, -1.3, -1.6], "ωB97M-V_limited_at_300_°C_by": "a saddle", "ωB97M-V_tunnelling_factor_at_the_highest_saddle": [1.0, 1.0, 1.0, 1.0]}, "doubts": ["A single product has to lose its energy in collisions, so at a reactor's low pressure the rate can be far lower, or the product may fall apart in another way.", "Some of these results are doubtful; see the notes after them."], "notes_on_the_results": {"doubts": ["Its highest saddle lies below the free reactants in electronic energy, where transition-state theory overstates the rate. No barrier was sought on the way into the complex before it.", "The product's values are for its lowest isomer, whose new ligands are 145° apart. The path may end in a higher isomer that has them side by side, and no way between the two was sought."]}, "run_times": ["search over shapes, conformers and spins, with the learned potential OrbMol-v2, 3 runs (3 to 14 atoms): 6 to 74 s each on 4 vCPUs (AMD EPYC, Intel Xeon).", "ωB97X-D3(BJ) relaxations and vibrations, and single points in four functionals, in PySCF (11 atoms): 1,196 s on 8 vCPUs (AMD EPYC).", "ωB97X-D3(BJ) relaxations and vibrations, and single points in four functionals, in PySCF (3 atoms): 7 s on 4 vCPUs (Intel Xeon).", "ωB97X-D3(BJ) relaxations and vibrations, and single points in four functionals, in PySCF (14 atoms): 3,495 s on 16 vCPUs (AMD EPYC).", "search for a reaction's path, with the learned potential OrbMol-v2, 2 runs (14 atoms): 282 to 327 s each on 16 vCPUs (AMD EPYC, Intel Xeon).", "ωB97X-D3(BJ) saddle search and vibrations, and single points in four functionals, in PySCF (14 atoms): 2,819 s on 16 vCPUs (AMD EPYC).", "ωB97X-D3(BJ) relaxation of a complex, its vibrations, and single points in four functionals, in PySCF (14 atoms): 1,935 s on 16 vCPUs (AMD EPYC).", "CCSD(T) in a triple-zeta basis, and MP2 in that and a quadruple-zeta one, in PySCF, 3 runs (11 to 14 atoms): 2,952 to 11,361 s each on 32 vCPUs (AMD EPYC).", "CCSD(T) in a triple-zeta basis, and MP2 in that and a quadruple-zeta one, in PySCF (3 atoms): 4 s on 4 vCPUs (AMD EPYC)."]}